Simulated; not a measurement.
{"series": "Thermal ALD from Ru(dmpd)2 and CH3OH", "what_changes": "the film or its face", "about": "These values are gathered from the members' own records, and the series may have further members that aren't given here. A pair of members is compared in the methods that have both. The methods disagree on it if two put it in opposite orders, each by more than any stated margin, and it's otherwise too close to tell if one is within that margin. Signs are counted likewise. A percentage is null where the mean size is within the margin. Agreement between methods doesn't show that they're right.", "quantities": [{"quantity": "the lowest temperature at which one dose of the precursor by itself leaves a C atom a nm² in broken ligands, in K", "methods_and_checks": ["Our own mean-field simulations of thermal ALD on one face of the film, every 25 °C from 50 to 650 °C, with rate constants from plane-wave DFT: rev-vdW-DF2's structures and vibrations, and each functional's single points. Doses are 10 Pa of the precursor for 2 s and 100 Pa of each co-reactant for 10 s. optB88-vdW is close kin to rev-vdW-DF2, and RPBE has no dispersion, which can give a molecule a false barrier to landing. The model has only the film's own surface and buries free carbon only where a quantity says so, so it can miss the decomposition that ends a real window. It assumes that by-products never return, so that an uphill cycle can run, that a dose of Si or B limits itself, and that just one layer of a compound film can react in a cycle, and mixes freely. It also assumes that H and a co-reactant's own species don't crowd the precursor's, though in DFT's layers they do. Many windows rest on that, so a note gives rev-vdW-DF2's value with shared crowding where it differs. Each cycle has its own list of steps, whose choice can change a carbon-bearing precursor's growth hundreds of times, and decide whether there is any. A full layer can jam, since a step's products need their whole size in it, which can give a false lack of growth. Growth can be very sensitive to those sizes: making one residue 7% smaller cut one cycle's a hundredfold, and giving fragments that differ only in H their own sizes, in place of one, moved some onsets by over 200 K, in several functionals alike. Growth counts as the film's where it's near its composition, the precursor doesn't go on depositing with its residues, and no one foreign solid stays favoured, with over one atom a nm² of its foreign elements on the face, through all the doses (in unlimited growth, the precursor's) of the last cycle, or of most of the last ones where they swing. One usually is after some dose, so a real film may be impure. Growth doesn't count as self-limited where a longer dose of the precursor, or of a co-reactant with Al or Zn, was found to raise the deposit steeply, to several layers. All four functionals put every checked deposition from a halide, a carbonyl or RuO4 too far uphill, by about half of its enthalpy's mean size, so a lack of growth, or etching, may be false even where they agree. This model missed our pass mark against published processes (70% of each outcome right, and temperatures within 50 K, better than guessing their median and 75% in order). So did an earlier version, whose cases guided its changes. It ran at its own doses, on flat faces, and is fitted to no case, but wasn't built blind to any. Growth counted, self-limited or not, at any temperature that the paper tried, unless one foreign solid stayed favoured. The figures are rev-vdW-DF2's. Its new cases are too few for a pass. Of 6 processes that grew the metal, it grew it in 3, but all of those are just old cases with one more dose. In 6 that grew an oxide or a nitride, it grew no metal, but nothing else either. For 7 precursors, its temperatures of decomposition were a mean 219 K from the published ones (42% of the absolute temperature; +162 K with its sign), or 120 K (23%; +40 K) if their carbon can become graphite, against 85 K for guessing their median. Many of the published ones are only upper bounds, and one is disputed. On the old cases, which are no test of the changes, it grew the metal in 19 of the 24 that did (RPBE in 4, and rev-vdW-DF2 in 2 if every adsorbate crowds every other), and wrongly in 3 of the 11 that didn't. It was off by 78 K (16%; +58 K) in 18 lowest reported temperatures of growth, against 47 K for guessing, and by 267 K (50%; +255 K) in 8 of decomposition, or 126 K (24%; +37 K) with graphite, against 86 K. Temperatures outside 50 to 650 °C count as those ends, and without graphite 9 of the 15 precursors didn't decompose below 650 °C. Most of the processes that grew the metal burn the ligands of Ru, Rh or Ir, and none confirms the model's growth from a chloride, or of a silicide or an aluminide. The model also missed our pass mark on published processes for Co, Cu, Ni, Pt, W and four nitrides, with no silicide or aluminide among them. They were listed beforehand, but the model was then changed after runs on closely related cycles, and a few weren't calculated. In rev-vdW-DF2 it grew the metal in 13 of 15 that did (7 if every adsorbate crowds every other, and 4 in RPBE), though two of those were only a Cu precursor's own decomposition. The count stayed at 13 until more of nitrogen's steps were added, which made it 14, but that came after these results had been seen, so the gain is no test. It grew the metal in just 2 of 12 more that had been set aside as poorer tests. It grew a conducting nitride in 2 of 10 that did, and only from 450 °C. Of 28 that gave an oxide, another nitride or nothing, it wrongly grew the conductor in 11 (4 with that crowding), and nothing in 14. With O₂ or O₃ as the only co-reactant, all 12 processes of Co, Cu, Ni and W really gave oxides, but it gave the metal in 7. It was off by a mean 122 K (23% of the absolute temperature; +89 K with its sign) in 11 lowest reported temperatures of growth, most of all on the nitrides, against 79 K for guessing their median. In 11 temperatures of decomposition, many only bounds and none on Cu or Ni, it was off by 264 K (51%; +264 K), or 135 K (26%; +84 K) with graphite, against 66 K. Those figures count as 650 °C the 2 that didn't grow below that, and the 7 that didn't decompose (1 with graphite)."], "members": [{"member": "Ru(0001)", "note": "None up to 923 K in RPBE. Perhaps lower in rev-vdW-DF2, r²SCAN+rVV10 and optB88-vdW. The precursor's carbon has no sink in the model's main runs, so any that stays shuts the face, and limits the growth by assumption. A lack of deposition by the precursor alone, or a window's upper end, is therefore no sign that it's stable. In the other limit, if its carbon can also become graphite with no barrier, which may be too easy, the precursor alone first goes on depositing at 200 °C in rev-vdW-DF2. Only bare C atoms and chains become graphite, so any other fragments can jam the face, and delay that by over 100 K.", "rev-vdW-DF2": 323.0, "r²SCAN+rVV10": 323.0, "optB88-vdW": 323.0}, {"member": "Ru(10-11)", "note": "None up to 923 K in RPBE. Perhaps lower in rev-vdW-DF2, r²SCAN+rVV10 and optB88-vdW. The precursor's carbon has no sink in the model's main runs, so any that stays shuts the face, and limits the growth by assumption. A lack of deposition by the precursor alone, or a window's upper end, is therefore no sign that it's stable. In the other limit, if its carbon can also become graphite with no barrier, which may be too easy, the precursor alone first goes on depositing at 125 °C in rev-vdW-DF2. Only bare C atoms and chains become graphite, so any other fragments can jam the face, and delay that by over 100 K.", "rev-vdW-DF2": 323.0, "r²SCAN+rVV10": 323.0, "optB88-vdW": 323.0}, {"member": "Ru(10-15)", "note": "Perhaps lower in rev-vdW-DF2, r²SCAN+rVV10, optB88-vdW and RPBE. In the model all sites are alike, and each fragment and top has the best place that was found, so on this face every site can act as the step's edge, and the terraces have no paths of their own. As the precursor lands, a ligand already lets go of much of its hold on the metal, so its binding includes that, and its first barriers aren't those of the whole molecule. Whether a search finds such a form is partly chance, and can make similar precursors' binding differ by over 2 eV. The precursor's carbon has no sink in the model's main runs, so any that stays shuts the face, and limits the growth by assumption. A lack of deposition by the precursor alone, or a window's upper end, is therefore no sign that it's stable. In the other limit, if its carbon can also become graphite with no barrier, which may be too easy, the precursor alone first goes on depositing at 175 °C in rev-vdW-DF2. Only bare C atoms and chains become graphite, so any other fragments can jam the face, and delay that by over 100 K.", "rev-vdW-DF2": 323.0, "r²SCAN+rVV10": 323.0, "optB88-vdW": 323.0, "RPBE": 323.0}], "agreement": {"margin": 25.0, "all methods but RPBE": {"on_each_member's_sign": {"agree": 3, "disagree": 0}, "on_each_pair's_order": {"agree": 0, "disagree": 0, "too_close_to_tell": 3}}, "all methods": {"on_each_member's_sign": {"agree": 3, "disagree": 0}, "on_each_pair's_order": {"agree": 0, "disagree": 0, "too_close_to_tell": 3}}, "r²SCAN+rVV10 against rev-vdW-DF2": {"on_each_member's_sign": {"agree": 3, "disagree": 0}, "on_each_pair's_order": {"agree": 0, "disagree": 0, "too_close_to_tell": 3}, "mean_difference": 0.0, "mean_absolute_difference_as_percent_of_the_mean_size": 0.0, "mean_absolute_difference_in_changes_between_members_as_percent_of_their_mean_size": null}, "optB88-vdW against rev-vdW-DF2": {"on_each_member's_sign": {"agree": 3, "disagree": 0}, "on_each_pair's_order": {"agree": 0, "disagree": 0, "too_close_to_tell": 3}, "mean_difference": 0.0, "mean_absolute_difference_as_percent_of_the_mean_size": 0.0, "mean_absolute_difference_in_changes_between_members_as_percent_of_their_mean_size": null}}}, {"quantity": "the lowest temperature at which the precursor by itself goes on depositing if its carbon can also become graphite with no barrier, in K", "methods_and_checks": ["Our own mean-field simulations of thermal ALD on one face of the film, every 25 °C from 50 to 650 °C, with rate constants from plane-wave DFT: rev-vdW-DF2's structures and vibrations, and each functional's single points. Doses are 10 Pa of the precursor for 2 s and 100 Pa of each co-reactant for 10 s. optB88-vdW is close kin to rev-vdW-DF2, and RPBE has no dispersion, which can give a molecule a false barrier to landing. The model has only the film's own surface and buries free carbon only where a quantity says so, so it can miss the decomposition that ends a real window. It assumes that by-products never return, so that an uphill cycle can run, that a dose of Si or B limits itself, and that just one layer of a compound film can react in a cycle, and mixes freely. It also assumes that H and a co-reactant's own species don't crowd the precursor's, though in DFT's layers they do. Many windows rest on that, so a note gives rev-vdW-DF2's value with shared crowding where it differs. Each cycle has its own list of steps, whose choice can change a carbon-bearing precursor's growth hundreds of times, and decide whether there is any. A full layer can jam, since a step's products need their whole size in it, which can give a false lack of growth. Growth can be very sensitive to those sizes: making one residue 7% smaller cut one cycle's a hundredfold, and giving fragments that differ only in H their own sizes, in place of one, moved some onsets by over 200 K, in several functionals alike. Growth counts as the film's where it's near its composition, the precursor doesn't go on depositing with its residues, and no one foreign solid stays favoured, with over one atom a nm² of its foreign elements on the face, through all the doses (in unlimited growth, the precursor's) of the last cycle, or of most of the last ones where they swing. One usually is after some dose, so a real film may be impure. Growth doesn't count as self-limited where a longer dose of the precursor, or of a co-reactant with Al or Zn, was found to raise the deposit steeply, to several layers. All four functionals put every checked deposition from a halide, a carbonyl or RuO4 too far uphill, by about half of its enthalpy's mean size, so a lack of growth, or etching, may be false even where they agree. This model missed our pass mark against published processes (70% of each outcome right, and temperatures within 50 K, better than guessing their median and 75% in order). So did an earlier version, whose cases guided its changes. It ran at its own doses, on flat faces, and is fitted to no case, but wasn't built blind to any. Growth counted, self-limited or not, at any temperature that the paper tried, unless one foreign solid stayed favoured. The figures are rev-vdW-DF2's. Its new cases are too few for a pass. Of 6 processes that grew the metal, it grew it in 3, but all of those are just old cases with one more dose. In 6 that grew an oxide or a nitride, it grew no metal, but nothing else either. For 7 precursors, its temperatures of decomposition were a mean 219 K from the published ones (42% of the absolute temperature; +162 K with its sign), or 120 K (23%; +40 K) if their carbon can become graphite, against 85 K for guessing their median. Many of the published ones are only upper bounds, and one is disputed. On the old cases, which are no test of the changes, it grew the metal in 19 of the 24 that did (RPBE in 4, and rev-vdW-DF2 in 2 if every adsorbate crowds every other), and wrongly in 3 of the 11 that didn't. It was off by 78 K (16%; +58 K) in 18 lowest reported temperatures of growth, against 47 K for guessing, and by 267 K (50%; +255 K) in 8 of decomposition, or 126 K (24%; +37 K) with graphite, against 86 K. Temperatures outside 50 to 650 °C count as those ends, and without graphite 9 of the 15 precursors didn't decompose below 650 °C. Most of the processes that grew the metal burn the ligands of Ru, Rh or Ir, and none confirms the model's growth from a chloride, or of a silicide or an aluminide. The model also missed our pass mark on published processes for Co, Cu, Ni, Pt, W and four nitrides, with no silicide or aluminide among them. They were listed beforehand, but the model was then changed after runs on closely related cycles, and a few weren't calculated. In rev-vdW-DF2 it grew the metal in 13 of 15 that did (7 if every adsorbate crowds every other, and 4 in RPBE), though two of those were only a Cu precursor's own decomposition. The count stayed at 13 until more of nitrogen's steps were added, which made it 14, but that came after these results had been seen, so the gain is no test. It grew the metal in just 2 of 12 more that had been set aside as poorer tests. It grew a conducting nitride in 2 of 10 that did, and only from 450 °C. Of 28 that gave an oxide, another nitride or nothing, it wrongly grew the conductor in 11 (4 with that crowding), and nothing in 14. With O₂ or O₃ as the only co-reactant, all 12 processes of Co, Cu, Ni and W really gave oxides, but it gave the metal in 7. It was off by a mean 122 K (23% of the absolute temperature; +89 K with its sign) in 11 lowest reported temperatures of growth, most of all on the nitrides, against 79 K for guessing their median. In 11 temperatures of decomposition, many only bounds and none on Cu or Ni, it was off by 264 K (51%; +264 K), or 135 K (26%; +84 K) with graphite, against 66 K. Those figures count as 650 °C the 2 that didn't grow below that, and the 7 that didn't decompose (1 with graphite)."], "members": [{"member": "Ru(0001)", "note": "No temperature can be given in RPBE. The precursor's carbon has no sink in the model's main runs, so any that stays shuts the face, and limits the growth by assumption. A lack of deposition by the precursor alone, or a window's upper end, is therefore no sign that it's stable. In the other limit, if its carbon can also become graphite with no barrier, which may be too easy, the precursor alone first goes on depositing at 200 °C in rev-vdW-DF2. Only bare C atoms and chains become graphite, so any other fragments can jam the face, and delay that by over 100 K.", "rev-vdW-DF2": 473.0, "r²SCAN+rVV10": 498.0, "optB88-vdW": 473.0}, {"member": "Ru(10-11)", "note": "No temperature can be given in RPBE. With shared crowding, 448 K. The precursor's carbon has no sink in the model's main runs, so any that stays shuts the face, and limits the growth by assumption. A lack of deposition by the precursor alone, or a window's upper end, is therefore no sign that it's stable. In the other limit, if its carbon can also become graphite with no barrier, which may be too easy, the precursor alone first goes on depositing at 125 °C in rev-vdW-DF2. Only bare C atoms and chains become graphite, so any other fragments can jam the face, and delay that by over 100 K.", "rev-vdW-DF2": 398.0, "r²SCAN+rVV10": 423.0, "optB88-vdW": 423.0}, {"member": "Ru(10-15)", "note": "In the model all sites are alike, and each fragment and top has the best place that was found, so on this face every site can act as the step's edge, and the terraces have no paths of their own. As the precursor lands, a ligand already lets go of much of its hold on the metal, so its binding includes that, and its first barriers aren't those of the whole molecule. Whether a search finds such a form is partly chance, and can make similar precursors' binding differ by over 2 eV. The precursor's carbon has no sink in the model's main runs, so any that stays shuts the face, and limits the growth by assumption. A lack of deposition by the precursor alone, or a window's upper end, is therefore no sign that it's stable. In the other limit, if its carbon can also become graphite with no barrier, which may be too easy, the precursor alone first goes on depositing at 175 °C in rev-vdW-DF2. Only bare C atoms and chains become graphite, so any other fragments can jam the face, and delay that by over 100 K.", "rev-vdW-DF2": 448.0, "r²SCAN+rVV10": 498.0, "optB88-vdW": 473.0, "RPBE": 473.0}], "agreement": {"margin": 25.0, "all methods but RPBE": {"on_each_member's_sign": {"agree": 3, "disagree": 0}, "on_each_pair's_order": {"agree": 2, "disagree": 0, "too_close_to_tell": 1}}, "all methods": {"on_each_member's_sign": {"agree": 3, "disagree": 0}, "on_each_pair's_order": {"agree": 2, "disagree": 0, "too_close_to_tell": 1}}, "r²SCAN+rVV10 against rev-vdW-DF2": {"on_each_member's_sign": {"agree": 3, "disagree": 0}, "on_each_pair's_order": {"agree": 2, "disagree": 0, "too_close_to_tell": 1}, "mean_difference": 33.3, "mean_absolute_difference_as_percent_of_the_mean_size": 7.6, "mean_absolute_difference_in_changes_between_members_as_percent_of_their_mean_size": 33.3}, "optB88-vdW against rev-vdW-DF2": {"on_each_member's_sign": {"agree": 3, "disagree": 0}, "on_each_pair's_order": {"agree": 2, "disagree": 0, "too_close_to_tell": 1}, "mean_difference": 16.7, "mean_absolute_difference_as_percent_of_the_mean_size": 3.8, "mean_absolute_difference_in_changes_between_members_as_percent_of_their_mean_size": 33.3}}}, {"quantity": "the width of the film's window of self-limited growth up to 400 °C, in K (25 for each temperature in it)", "methods_and_checks": ["Our own mean-field simulations of thermal ALD on one face of the film, every 25 °C from 50 to 650 °C, with rate constants from plane-wave DFT: rev-vdW-DF2's structures and vibrations, and each functional's single points. Doses are 10 Pa of the precursor for 2 s and 100 Pa of each co-reactant for 10 s. optB88-vdW is close kin to rev-vdW-DF2, and RPBE has no dispersion, which can give a molecule a false barrier to landing. The model has only the film's own surface and buries free carbon only where a quantity says so, so it can miss the decomposition that ends a real window. It assumes that by-products never return, so that an uphill cycle can run, that a dose of Si or B limits itself, and that just one layer of a compound film can react in a cycle, and mixes freely. It also assumes that H and a co-reactant's own species don't crowd the precursor's, though in DFT's layers they do. Many windows rest on that, so a note gives rev-vdW-DF2's value with shared crowding where it differs. Each cycle has its own list of steps, whose choice can change a carbon-bearing precursor's growth hundreds of times, and decide whether there is any. A full layer can jam, since a step's products need their whole size in it, which can give a false lack of growth. Growth can be very sensitive to those sizes: making one residue 7% smaller cut one cycle's a hundredfold, and giving fragments that differ only in H their own sizes, in place of one, moved some onsets by over 200 K, in several functionals alike. Growth counts as the film's where it's near its composition, the precursor doesn't go on depositing with its residues, and no one foreign solid stays favoured, with over one atom a nm² of its foreign elements on the face, through all the doses (in unlimited growth, the precursor's) of the last cycle, or of most of the last ones where they swing. One usually is after some dose, so a real film may be impure. Growth doesn't count as self-limited where a longer dose of the precursor, or of a co-reactant with Al or Zn, was found to raise the deposit steeply, to several layers. All four functionals put every checked deposition from a halide, a carbonyl or RuO4 too far uphill, by about half of its enthalpy's mean size, so a lack of growth, or etching, may be false even where they agree. This model missed our pass mark against published processes (70% of each outcome right, and temperatures within 50 K, better than guessing their median and 75% in order). So did an earlier version, whose cases guided its changes. It ran at its own doses, on flat faces, and is fitted to no case, but wasn't built blind to any. Growth counted, self-limited or not, at any temperature that the paper tried, unless one foreign solid stayed favoured. The figures are rev-vdW-DF2's. Its new cases are too few for a pass. Of 6 processes that grew the metal, it grew it in 3, but all of those are just old cases with one more dose. In 6 that grew an oxide or a nitride, it grew no metal, but nothing else either. For 7 precursors, its temperatures of decomposition were a mean 219 K from the published ones (42% of the absolute temperature; +162 K with its sign), or 120 K (23%; +40 K) if their carbon can become graphite, against 85 K for guessing their median. Many of the published ones are only upper bounds, and one is disputed. On the old cases, which are no test of the changes, it grew the metal in 19 of the 24 that did (RPBE in 4, and rev-vdW-DF2 in 2 if every adsorbate crowds every other), and wrongly in 3 of the 11 that didn't. It was off by 78 K (16%; +58 K) in 18 lowest reported temperatures of growth, against 47 K for guessing, and by 267 K (50%; +255 K) in 8 of decomposition, or 126 K (24%; +37 K) with graphite, against 86 K. Temperatures outside 50 to 650 °C count as those ends, and without graphite 9 of the 15 precursors didn't decompose below 650 °C. Most of the processes that grew the metal burn the ligands of Ru, Rh or Ir, and none confirms the model's growth from a chloride, or of a silicide or an aluminide. The model also missed our pass mark on published processes for Co, Cu, Ni, Pt, W and four nitrides, with no silicide or aluminide among them. They were listed beforehand, but the model was then changed after runs on closely related cycles, and a few weren't calculated. In rev-vdW-DF2 it grew the metal in 13 of 15 that did (7 if every adsorbate crowds every other, and 4 in RPBE), though two of those were only a Cu precursor's own decomposition. The count stayed at 13 until more of nitrogen's steps were added, which made it 14, but that came after these results had been seen, so the gain is no test. It grew the metal in just 2 of 12 more that had been set aside as poorer tests. It grew a conducting nitride in 2 of 10 that did, and only from 450 °C. Of 28 that gave an oxide, another nitride or nothing, it wrongly grew the conductor in 11 (4 with that crowding), and nothing in 14. With O₂ or O₃ as the only co-reactant, all 12 processes of Co, Cu, Ni and W really gave oxides, but it gave the metal in 7. It was off by a mean 122 K (23% of the absolute temperature; +89 K with its sign) in 11 lowest reported temperatures of growth, most of all on the nitrides, against 79 K for guessing their median. In 11 temperatures of decomposition, many only bounds and none on Cu or Ni, it was off by 264 K (51%; +264 K), or 135 K (26%; +84 K) with graphite, against 66 K. Those figures count as 650 °C the 2 that didn't grow below that, and the 7 that didn't decompose (1 with graphite)."], "members": [{"member": "Ru(0001)", "note": "The precursor's carbon has no sink in the model's main runs, so any that stays shuts the face, and limits the growth by assumption. A lack of deposition by the precursor alone, or a window's upper end, is therefore no sign that it's stable. In the other limit, if its carbon can also become graphite with no barrier, which may be too easy, the precursor alone first goes on depositing at 200 °C in rev-vdW-DF2. Only bare C atoms and chains become graphite, so any other fragments can jam the face, and delay that by over 100 K.", "rev-vdW-DF2": 0.0, "r²SCAN+rVV10": 0.0, "optB88-vdW": 0.0, "RPBE": 0.0}, {"member": "Ru(10-11)", "note": "The precursor's carbon has no sink in the model's main runs, so any that stays shuts the face, and limits the growth by assumption. A lack of deposition by the precursor alone, or a window's upper end, is therefore no sign that it's stable. In the other limit, if its carbon can also become graphite with no barrier, which may be too easy, the precursor alone first goes on depositing at 125 °C in rev-vdW-DF2. Only bare C atoms and chains become graphite, so any other fragments can jam the face, and delay that by over 100 K.", "rev-vdW-DF2": 0.0, "r²SCAN+rVV10": 0.0, "optB88-vdW": 0.0, "RPBE": 0.0}, {"member": "Ru(10-15)", "note": "In the model all sites are alike, and each fragment and top has the best place that was found, so on this face every site can act as the step's edge, and the terraces have no paths of their own. As the precursor lands, a ligand already lets go of much of its hold on the metal, so its binding includes that, and its first barriers aren't those of the whole molecule. Whether a search finds such a form is partly chance, and can make similar precursors' binding differ by over 2 eV. The precursor's carbon has no sink in the model's main runs, so any that stays shuts the face, and limits the growth by assumption. A lack of deposition by the precursor alone, or a window's upper end, is therefore no sign that it's stable. In the other limit, if its carbon can also become graphite with no barrier, which may be too easy, the precursor alone first goes on depositing at 175 °C in rev-vdW-DF2. Only bare C atoms and chains become graphite, so any other fragments can jam the face, and delay that by over 100 K.", "rev-vdW-DF2": 0.0, "r²SCAN+rVV10": 0.0, "optB88-vdW": 0.0, "RPBE": 0.0}], "agreement": {"margin": 25.0, "all methods but RPBE": {"on_each_member's_sign": {"agree": 0, "disagree": 0, "too_close_to_tell": 3}, "on_each_pair's_order": {"agree": 0, "disagree": 0, "too_close_to_tell": 3}}, "all methods": {"on_each_member's_sign": {"agree": 0, "disagree": 0, "too_close_to_tell": 3}, "on_each_pair's_order": {"agree": 0, "disagree": 0, "too_close_to_tell": 3}}, "r²SCAN+rVV10 against rev-vdW-DF2": {"on_each_member's_sign": {"agree": 0, "disagree": 0, "too_close_to_tell": 3}, "on_each_pair's_order": {"agree": 0, "disagree": 0, "too_close_to_tell": 3}, "mean_difference": 0.0, "mean_absolute_difference_as_percent_of_the_mean_size": null, "mean_absolute_difference_in_changes_between_members_as_percent_of_their_mean_size": null}, "optB88-vdW against rev-vdW-DF2": {"on_each_member's_sign": {"agree": 0, "disagree": 0, "too_close_to_tell": 3}, "on_each_pair's_order": {"agree": 0, "disagree": 0, "too_close_to_tell": 3}, "mean_difference": 0.0, "mean_absolute_difference_as_percent_of_the_mean_size": null, "mean_absolute_difference_in_changes_between_members_as_percent_of_their_mean_size": null}, "RPBE against rev-vdW-DF2": {"on_each_member's_sign": {"agree": 0, "disagree": 0, "too_close_to_tell": 3}, "on_each_pair's_order": {"agree": 0, "disagree": 0, "too_close_to_tell": 3}, "mean_difference": 0.0, "mean_absolute_difference_as_percent_of_the_mean_size": null, "mean_absolute_difference_in_changes_between_members_as_percent_of_their_mean_size": null}}}]}